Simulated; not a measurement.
{"series": "Adsorption of NH2 on bare HfO₂", "what_changes": "its form and face", "about": "These values are gathered from the members' own records, and the series may have further members that aren't given here. A pair of members is compared in the methods that have both. The methods disagree on it if two put it in opposite orders, each by more than any stated margin, and it's otherwise too close to tell if one is within that margin. Signs are counted likewise. A percentage is null where the mean size is within the margin. Agreement between methods doesn't show that they're right.", "quantities": [{"quantity": "adsorption energy, in eV", "methods_and_checks": ["Plane-wave PAW DFT, with one adsorbate in a periodic slab's cell. A learned potential proposed the poses, r²SCAN+rVV10 relaxed the best, and the other functionals took its lowest structure, which they relaxed again on metals and left as it was elsewhere, so another form may be lower in them. Each value is for the lowest structure found in which the adsorbate stays whole, counted from the clean slab and the free adsorbate, and is negative for binding. A member that reacted in every start, or in effect in its lowest structure, is missing. Reactions weren't searched for and no barrier was calculated, so a member with no remark on a lower product may be only metastable too. Members can also differ in their cell, as each one's coverage shows, and unlike surfaces in their slab's thickness and in how fully they're ended."], "members": [{"member": "bare monoclinic HfO₂(-111)", "note": "0.8 per nm²; N bonded to the surface's Hf at 2.27 Å, hydrogen-bonded; its class is unchecked against measurements", "r²SCAN+rVV10": -1.36, "rev-vdW-DF2": -1.33, "RPBE-D3": -1.18, "HSE06-D3": -1.25, "ωB97M-V": -1.26}, {"member": "bare monoclinic HfO₂(001)", "note": "0.9 per nm²; N bonded to the surface's Hf at 2.31 Å; counted from a metastable form of the clean slab; its class is unchecked against measurements", "r²SCAN+rVV10": -1.8, "rev-vdW-DF2": -1.83, "RPBE-D3": -1.55, "HSE06-D3": -1.63, "ωB97M-V": -1.52}, {"member": "bare amorphous HfO₂", "note": "0.8 per nm²; N bonded to the surface's Hf at 2.24 Å; its class is unchecked against measurements", "r²SCAN+rVV10": -1.8, "rev-vdW-DF2": -1.78, "RPBE-D3": -1.6, "HSE06-D3": -1.67, "ωB97M-V": -1.67}], "agreement": {"margin": 0.05, "all methods": {"on_each_member's_sign": {"agree": 3, "disagree": 0}, "on_each_pair's_order": {"agree": 2, "disagree": 0, "too_close_to_tell": 1}}, "rev-vdW-DF2 against r²SCAN+rVV10": {"on_each_member's_sign": {"agree": 3, "disagree": 0}, "on_each_pair's_order": {"agree": 2, "disagree": 0, "too_close_to_tell": 1}, "mean_difference": 0.00667, "mean_absolute_difference_as_percent_of_the_mean_size": 1.6, "mean_absolute_difference_in_changes_between_members_as_percent_of_their_mean_size": 13.6}, "RPBE-D3 against r²SCAN+rVV10": {"on_each_member's_sign": {"agree": 3, "disagree": 0}, "on_each_pair's_order": {"agree": 2, "disagree": 0, "too_close_to_tell": 1}, "mean_difference": 0.21, "mean_absolute_difference_as_percent_of_the_mean_size": 12.7, "mean_absolute_difference_in_changes_between_members_as_percent_of_their_mean_size": 15.9}, "HSE06-D3 against r²SCAN+rVV10": {"on_each_member's_sign": {"agree": 3, "disagree": 0}, "on_each_pair's_order": {"agree": 2, "disagree": 0, "too_close_to_tell": 1}, "mean_difference": 0.137, "mean_absolute_difference_as_percent_of_the_mean_size": 8.3, "mean_absolute_difference_in_changes_between_members_as_percent_of_their_mean_size": 13.6}, "ωB97M-V against r²SCAN+rVV10": {"on_each_member's_sign": {"agree": 3, "disagree": 0}, "on_each_pair's_order": {"agree": 2, "disagree": 0, "too_close_to_tell": 1}, "mean_difference": 0.17, "mean_absolute_difference_as_percent_of_the_mean_size": 10.3, "mean_absolute_difference_in_changes_between_members_as_percent_of_their_mean_size": 40.9}}}]}